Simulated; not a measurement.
{"series": "Adsorption of H2O on the H-ended close-packed faces of group IV", "what_changes": "the crystal", "about": "These values are gathered from the members' own records, and the series may have further members that aren't given here. A pair of members is compared in the methods that have both. The methods disagree on it if two put it in opposite orders, each by more than any stated margin, and it's otherwise too close to tell if one is within that margin. Signs are counted likewise. A percentage is null where the mean size is within the margin. Agreement between methods doesn't show that they're right.", "quantities": [{"quantity": "adsorption energy, in eV", "methods_and_checks": ["Plane-wave PAW DFT, with one adsorbate in a periodic slab's cell. A learned potential proposed the poses, r²SCAN+rVV10 relaxed the best, and the other functionals took its lowest structure, which they relaxed again on metals and left as it was elsewhere, so another form may be lower in them. Each value is for the lowest structure found in which the adsorbate stays whole, counted from the clean slab and the free adsorbate, and is negative for binding. A member that reacted in every start, or in effect in its lowest structure, is missing. Reactions weren't searched for and no barrier was calculated, so a member with no remark on a lower product may be only metastable too. Members can also differ in their cell, as each one's coverage shows, and unlike surfaces in their slab's thickness and in how fully they're ended."], "members": [{"member": "diamond(111), with one H on each top C atom", "note": "1.1 per nm²; no bond to the surface; its class is unchecked against measurements", "r²SCAN+rVV10": -0.13, "rev-vdW-DF2": -0.1, "RPBE-D3": -0.13, "HSE06-D3": -0.11, "ωB97M-V": -0.12}, {"member": "4H-SiC(000-1), with one H on each top C atom", "note": "1.0 per nm²; no bond to the surface; its class is unchecked against measurements", "r²SCAN+rVV10": -0.16, "rev-vdW-DF2": -0.13, "RPBE-D3": -0.17, "HSE06-D3": -0.16, "ωB97M-V": -0.15}, {"member": "4H-SiC(0001), with one H on each top Si atom", "note": "1.0 per nm²; no bond to the surface; its class is unchecked against measurements", "r²SCAN+rVV10": -0.1, "rev-vdW-DF2": -0.09, "RPBE-D3": -0.11, "HSE06-D3": -0.12, "ωB97M-V": -0.1}, {"member": "Si(111), with one H on each top Si atom", "note": "0.9 per nm²; no bond to the surface; its class is unchecked against measurements", "r²SCAN+rVV10": -0.11, "rev-vdW-DF2": -0.11, "RPBE-D3": -0.1, "HSE06-D3": -0.12, "ωB97M-V": -0.11}, {"member": "Ge(111), with one H on each top Ge atom", "note": "0.8 per nm²; no bond to the surface; its class is unchecked against measurements", "r²SCAN+rVV10": -0.13, "rev-vdW-DF2": -0.09, "RPBE-D3": -0.1, "HSE06-D3": -0.11, "ωB97M-V": -0.13}], "agreement": {"margin": 0.05, "all methods": {"on_each_member's_sign": {"agree": 5, "disagree": 0}, "on_each_pair's_order": {"agree": 0, "disagree": 0, "too_close_to_tell": 10}}, "rev-vdW-DF2 against r²SCAN+rVV10": {"on_each_member's_sign": {"agree": 5, "disagree": 0}, "on_each_pair's_order": {"agree": 0, "disagree": 0, "too_close_to_tell": 10}, "mean_difference": 0.022, "mean_absolute_difference_as_percent_of_the_mean_size": 17.5, "mean_absolute_difference_in_changes_between_members_as_percent_of_their_mean_size": null}, "RPBE-D3 against r²SCAN+rVV10": {"on_each_member's_sign": {"agree": 5, "disagree": 0}, "on_each_pair's_order": {"agree": 1, "disagree": 0, "too_close_to_tell": 9}, "mean_difference": 0.004, "mean_absolute_difference_as_percent_of_the_mean_size": 9.5, "mean_absolute_difference_in_changes_between_members_as_percent_of_their_mean_size": null}, "HSE06-D3 against r²SCAN+rVV10": {"on_each_member's_sign": {"agree": 5, "disagree": 0}, "on_each_pair's_order": {"agree": 0, "disagree": 0, "too_close_to_tell": 10}, "mean_difference": 0.002, "mean_absolute_difference_as_percent_of_the_mean_size": 11.1, "mean_absolute_difference_in_changes_between_members_as_percent_of_their_mean_size": null}, "ωB97M-V against r²SCAN+rVV10": {"on_each_member's_sign": {"agree": 5, "disagree": 0}, "on_each_pair's_order": {"agree": 0, "disagree": 0, "too_close_to_tell": 10}, "mean_difference": 0.004, "mean_absolute_difference_as_percent_of_the_mean_size": 3.2, "mean_absolute_difference_in_changes_between_members_as_percent_of_their_mean_size": null}}}]}